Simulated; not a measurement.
{"material": "P4₂/mnm MgF₂(100) on Pnma LaGaO₃(100)", "family": "junctions of semiconductors and insulators", "design": {"substrate": "LaGaO3", "film": "MgF2", "fit": 1}, "method": "One abrupt interface between two stoichiometric slabs in vacuum, at 0 K, with the film strained to the substrate. Indices are on the axes of each space group's standard setting. Each crystal was relaxed beforehand in r²SCAN+rVV10 in VASP. The learned potential PET-MAD ranked its faces and endings, and with D3 chose the arrangement, and but for magnetic metals and some other magnets set the film's thinning and inner displacements and each slab's far face, which DFT holds as they are. r²SCAN+rVV10 in our DFT code (PAW, 480 eV, dipole correction) relaxed up to 6 Å on each side of the interface, and the same atoms of each slab alone, for up to three pairs of endings. The values are those of the pair with the highest work of separation less the cost of its two cuts, which is the potential's less what the bare slabs gain in DFT. Band edges are those of the unstrained bulk crystals in HSE06, plus any spin–orbit shift from r²SCAN in VASP, lined up by the atoms' potentials in each slab's middle, and followed to the interface along any field there.", "check_against_measurements": {"summary": "The valence offsets were compared with published measurements on 103 pairs, whatever face was measured, and the conduction offsets on 40, many of them derived from measured gaps. They were 0.91 and 0.93 eV off (root mean square). Half of the valence offsets were within 0.38 eV, but 19 missed by over 1 eV, and the worst by 3.9 eV. Sorted afterwards, those with a face that is said to be made neutral by a partly filled plane, or with a warning of a field, did no better than predicting no change, and those with a gap of over 6 eV were about 1.2 eV off. The work and the dipole are unchecked. About a fifth of the library was added after this comparison: most of its magnets, ordered alloys and semimetals, every crystal of over 24 atoms, and those with Pr, Nd or a noble gas.", "properties": {"valence offset": {"bar": "missed, with a mean error in a change of 0.92 eV, against a bar of 0.35 and 1.76 for predicting no change", "least_change_taken_as_resolved": "0.95 eV"}, "conduction offset": {"bar": "missed, with a mean error in a change of 0.70 eV, against a bar of 0.35 and 1.42 for predicting no change", "least_change_taken_as_resolved": "0.95 eV"}}}, "warnings": ["Nothing tests how far the two crystals would react in time, or whether this interface could be grown. Other faces, endings or oxygen contents can give very different values."], "caution": "Some of these results are doubtful; see the notes after them.", "substrate": {"formula": "LaGaO3", "space_group": "Pnma", "lattice_lengths_A": [5.491, 7.771, 5.51], "face": "(100)", "cells_in_the_ending": 1, "outer_planes_before_relaxing": "O₂, La₂Ga₂O₂ at 1.5 Å, O₄ at 2.9 Å (the cut goes through a plane of O₄, and leaves it partly filled, with O₂)", "on_the_relaxed_bare_face": "each element's outermost atom lies at a depth of 0.0 Å for O, 1.0 Å for La and 1.0 Å for Ga", "hse06_gap_eV": 5.5, "r2scan_rvv10_gap_without_spin_orbit_coupling_eV": 4.46, "spin_orbit_coupling_included": true, "bare_ionisation_energy_eV": 7.66, "bare_electron_affinity_eV": 2.15}, "film": {"formula": "MgF2", "space_group": "P4_2/mnm", "lattice_lengths_A": [4.586, 4.586, 3.027], "face": "(100)", "cells_in_the_ending": 1, "outer_planes_before_relaxing": "F, Mg at 0.9 Å, F at 1.8 Å, F at 2.3 Å", "on_the_relaxed_bare_face": "each element's outermost atom lies at a depth of 0.0 Å for F and 0.9 Å for Mg", "note": "The lattice lengths are the unstrained crystal's, and the bare levels the strained film's.", "hse06_gap_eV": 9.63, "r2scan_rvv10_gap_without_spin_orbit_coupling_eV": 8.14, "spin_orbit_coupling_included": false, "bare_ionisation_energy_eV": 11.41, "bare_electron_affinity_eV": 1.77}, "fit": "3 cells of MgF₂(100) on 1 of LaGaO₃(100), with [01-1] along [001], in 42.8 Å² and 142 atoms; the film is strained by +4.9% and −2.0% in the plane and −0.9% along its normal", "values": {"valence_offset_eV": -2.41, "conduction_offset_eV": 1.72, "work_of_separation_J_per_m2": 1.65, "shortest_distance_across_A": 1.95, "interface_dipole_eV": 1.34, "alignment": "straddling (type I), with the lower conduction edge in LaGaO₃ and the higher valence edge in LaGaO₃"}, "standard_errors": {"work_of_separation_J_per_m2": 0.03, "valence_offset_eV": 0.17, "conduction_offset_eV": 0.17, "interface_dipole_eV": 0.11, "shortest_distance_across_A": 0.02}, "definitions": {"valence_offset_eV": "The film's valence edge less the substrate's.", "conduction_offset_eV": "The film's conduction edge less the substrate's.", "work_of_separation_J_per_m2": "The energy to part the interface into two relaxed slabs, with the film still strained.", "shortest_distance_across_A": "The shortest distance between an atom of the substrate and one of the film.", "interface_dipole_eV": "How far joining raises the film's levels against the substrate's, from where a common vacuum level puts them.", "standard_errors": "Rough allowances for tied endings, a field in a slab, charge in r²SCAN's bands or a semimetal's gap on the k-mesh. They aren't statistical, and leave out the method's own error."}, "search": ["the learned potential PET-MAD, with D3's dispersion, relaxed 48 placings of 2 pairs of endings, and has a work of separation of 1.69 J/m² for this one", "LaGaO₃ ends, before relaxing and in one cell of its face, in O₂, La₂Ga₂O₂ at 1.5 Å, O₄ at 2.9 Å (the cut goes through a plane of O₄, and leaves it partly filled, with O₂)", "MgF₂ ends, before relaxing and in one cell of its face, in F, Mg at 0.9 Å, F at 1.8 Å, F at 2.3 Å"], "other_endings": ["in the same DFT with LaGaO₃ ending in O₂, La₂Ga₂O₂ at 1.2 Å, O₄ at 2.6 Å (the cut goes through a plane of O₄, and leaves it partly filled, with O₂), which ranks 0.03 J/m² behind: valence offset −2.75 eV, conduction offset +1.38 eV, dipole +1.12 eV and work of separation 1.59 J/m², with a bare ionisation energy of 7.53 eV for LaGaO₃ and Mg–O nearest across (its joined cell's furthest atom, of F, moved 2.68 Å; less sure, for a rearranged joined cell and the start of a reaction or of mixing)", "another pair of endings ties with the first, in this ranking or in the potential's alone, so its values could have come first"], "bonding": "shortest distance across 1.95 Å (Mg–O, the film's atom first); contacts within 1.17 times their covalent radii and 0.7 Å of both atoms' shortest: Mg–O 7.0 per nm² at 1.95–2.21 Å, F–Ga 2.3 per nm² at 2.05 Å, F–La 4.7 per nm² at 2.31–2.66 Å", "structure": {"cell_A": [[5.51, 0.0, 0.0], [0.0, 7.771, 0.0], [0.0, 0.0, 50.4]], "symbols": "O O La O Ga Ga O La O O O O La O Ga Ga O La O O O O La O Ga Ga O La O O O O La O Ga Ga O La O O O O La O Ga Ga O La O O O O La O Ga Ga O La O O O O La O Ga Ga O La O O F Mg F F Mg F F Mg F F Mg F F Mg F F Mg F F Mg F F Mg F F Mg F F Mg F F Mg F F Mg F F Mg F F Mg F F Mg F F Mg F F Mg F F Mg F F Mg F F Mg F F Mg F F Mg F F Mg F F Mg F", "substrate_atoms": 70, "positions_from_the_learned_potential_A": [[4.74, 7.75, 6.61], [1.03, 3.9, 6.65], [0.13, 1.85, 7.63], [2.95, 5.83, 7.6], [3.12, 7.73, 7.59], [2.58, 3.89, 7.67], [2.54, 1.77, 7.56], [0.03, 5.76, 7.69], [4.26, 3.64, 8.62], [4.02, 0.18, 9.21], [1.59, 4.05, 9.3], [1.3, 7.52, 8.99], [2.78, 1.92, 10.29], [5.13, 5.77, 10.33], [5.49, 7.73, 10.4], [0.01, 3.88, 10.41], [0.31, 1.94, 10.39], [2.72, 5.89, 10.45], [3.98, 3.59, 11.59], [4.05, 0.28, 11.73], [1.23, 4.17, 11.91], [1.23, 7.48, 11.91], [5.48, 1.94, 13.02], [3.14, 5.83, 13.09], [2.76, 0.0, 13.14], [2.76, 3.89, 13.14], [2.37, 1.94, 13.19], [0.03, 5.83, 13.26], [4.28, 3.6, 14.37], [4.28, 0.29, 14.37], [1.52, 4.17, 14.66], [1.52, 7.48, 14.66], [2.78, 1.94, 15.76], [5.13, 5.83, 15.84], [0.0, 0.0, 15.89], [0.0, 3.89, 15.89], [0.38, 1.94, 15.94], [2.73, 5.83, 16.01], [3.99, 3.6, 17.11], [3.99, 0.29, 17.11], [1.23, 4.17, 17.41], [1.23, 7.48, 17.41], [5.48, 1.94, 18.51], [3.14, 5.83, 18.58], [2.76, 0.0, 18.63], [2.76, 3.89, 18.63], [2.37, 1.94, 18.68], [0.03, 5.83, 18.75], [4.32, 3.73, 19.81], [4.13, 0.15, 20.03], [1.58, 4.18, 20.19], [1.4, 7.46, 20.02], [2.75, 1.93, 21.28], [5.33, 5.83, 21.5], [0.06, 0.07, 21.4], [0.03, 3.84, 21.36], [0.3, 1.96, 21.12], [2.81, 5.92, 21.38], [4.02, 3.53, 22.53], [4.28, 0.28, 22.95], [1.29, 3.76, 23.01], [1.59, 0.17, 22.6], [0.02, 2.0, 24.1], [2.87, 5.85, 23.74], [2.69, 0.0, 24.22], [2.94, 3.9, 24.11], [2.73, 1.95, 24.74], [0.08, 5.85, 24.01], [4.53, 4.15, 25.15], [1.12, 7.49, 25.19], [3.34, 1.58, 43.79], [4.74, 2.53, 42.86], [4.69, 0.62, 42.02], [3.72, 3.24, 41.38], [2.05, 2.48, 40.53], [0.39, 1.71, 39.66], [3.15, 1.71, 39.11], [4.8, 2.48, 38.23], [4.61, 0.67, 37.36], [3.69, 3.26, 36.84], [2.05, 2.48, 35.96], [0.4, 1.71, 35.09], [3.15, 1.71, 34.56], [4.8, 2.48, 33.69], [4.61, 0.67, 32.81], [3.69, 3.26, 32.29], [2.05, 2.48, 31.41], [0.4, 1.71, 30.53], [3.16, 1.72, 30.01], [4.82, 2.48, 29.1], [4.65, 0.6, 28.35], [3.66, 3.24, 27.7], [2.08, 2.44, 26.81], [0.2, 1.88, 26.39], [5.17, 4.17, 43.79], [1.07, 5.12, 42.86], [1.02, 3.21, 42.02], [0.05, 5.83, 41.38], [3.88, 5.07, 40.53], [2.22, 4.3, 39.66], [4.98, 4.3, 39.11], [1.13, 5.07, 38.23], [0.94, 3.26, 37.36], [0.02, 5.85, 36.84], [3.88, 5.07, 35.96], [2.24, 4.3, 35.09], [4.99, 4.3, 34.56], [1.13, 5.07, 33.69], [0.94, 3.26, 32.81], [0.02, 5.85, 32.29], [3.88, 5.07, 31.41], [2.23, 4.32, 30.54], [4.96, 4.32, 29.96], [1.12, 5.07, 29.1], [1.01, 3.27, 28.3], [0.03, 5.82, 27.58], [3.84, 5.02, 26.8], [1.98, 4.27, 25.89], [1.5, 6.76, 43.79], [2.91, 7.71, 42.86], [2.86, 5.8, 42.02], [1.89, 0.65, 41.38], [0.21, 7.66, 40.53], [4.06, 6.89, 39.66], [1.31, 6.89, 39.11], [2.97, 7.66, 38.23], [2.78, 5.85, 37.36], [1.86, 0.67, 36.84], [0.21, 7.66, 35.96], [4.07, 6.89, 35.09], [1.32, 6.89, 34.56], [2.97, 7.66, 33.69], [2.78, 5.85, 32.81], [1.86, 0.67, 32.29], [0.21, 7.66, 31.41], [4.06, 6.88, 30.56], [1.29, 6.89, 29.96], [2.97, 7.66, 29.16], [2.77, 5.86, 28.2], [1.96, 0.68, 27.72], [0.26, 7.71, 26.93], [4.08, 7.06, 25.82]], "relaxed_positions_A": [[4.74, 7.75, 6.61], [1.03, 3.9, 6.65], [0.13, 1.85, 7.63], [2.95, 5.83, 7.6], [3.12, 7.73, 7.59], [2.58, 3.89, 7.67], [2.54, 1.77, 7.56], [0.03, 5.76, 7.69], [4.26, 3.64, 8.62], [4.02, 0.18, 9.21], [1.59, 4.05, 9.3], [1.3, 7.52, 8.99], [2.78, 1.92, 10.29], [5.13, 5.77, 10.33], [5.49, 7.73, 10.4], [0.01, 3.88, 10.41], [0.31, 1.94, 10.39], [2.72, 5.89, 10.45], [3.98, 3.59, 11.59], [4.05, 0.28, 11.73], [1.23, 4.17, 11.91], [1.23, 7.48, 11.91], [5.48, 1.94, 13.02], [3.14, 5.83, 13.09], [2.76, 0.0, 13.14], [2.76, 3.89, 13.14], [2.37, 1.94, 13.19], [0.03, 5.83, 13.26], [4.28, 3.6, 14.37], [4.28, 0.29, 14.37], [1.52, 4.17, 14.66], [1.52, 7.48, 14.66], [2.78, 1.94, 15.76], [5.13, 5.83, 15.84], [0.0, 0.0, 15.89], [0.0, 3.89, 15.89], [0.38, 1.94, 15.94], [2.73, 5.83, 16.01], [3.99, 3.6, 17.11], [3.99, 0.29, 17.11], [1.23, 4.17, 17.41], [1.23, 7.48, 17.41], [5.48, 1.94, 18.51], [3.14, 5.83, 18.58], [2.76, 0.0, 18.63], [2.76, 3.89, 18.63], [2.37, 1.94, 18.68], [0.03, 5.83, 18.75], [4.32, 3.73, 19.81], [4.13, 0.16, 20.03], [1.57, 4.19, 20.19], [1.4, 7.45, 20.01], [2.75, 1.94, 21.28], [5.32, 5.83, 21.51], [0.06, 0.07, 21.4], [0.03, 3.84, 21.36], [0.3, 1.96, 21.12], [2.81, 5.91, 21.38], [4.01, 3.53, 22.53], [4.29, 0.29, 22.96], [1.28, 3.77, 23.01], [1.59, 0.18, 22.59], [0.02, 2.0, 24.11], [2.87, 5.84, 23.74], [2.69, 0.01, 24.21], [2.94, 3.9, 24.12], [2.72, 1.96, 24.74], [0.09, 5.85, 24.02], [4.54, 4.14, 25.15], [1.12, 7.51, 25.19], [3.34, 1.58, 43.8], [4.75, 2.53, 42.87], [4.7, 0.62, 42.02], [3.73, 3.24, 41.39], [2.05, 2.49, 40.53], [0.39, 1.72, 39.66], [3.15, 1.71, 39.12], [4.81, 2.49, 38.24], [4.62, 0.67, 37.37], [3.7, 3.26, 36.84], [2.05, 2.49, 35.97], [0.4, 1.71, 35.09], [3.16, 1.71, 34.57], [4.81, 2.49, 33.69], [4.62, 0.67, 32.82], [3.7, 3.26, 32.3], [2.05, 2.49, 31.42], [0.4, 1.71, 30.55], [3.17, 1.72, 30.02], [4.83, 2.48, 29.1], [4.66, 0.59, 28.37], [3.66, 3.25, 27.7], [2.09, 2.44, 26.8], [0.2, 1.88, 26.41], [5.18, 4.17, 43.8], [1.08, 5.12, 42.87], [1.03, 3.21, 42.02], [0.06, 5.84, 41.39], [3.89, 5.08, 40.53], [2.23, 4.31, 39.66], [4.99, 4.3, 39.12], [1.13, 5.08, 38.24], [0.95, 3.26, 37.37], [0.03, 5.85, 36.84], [3.89, 5.08, 35.97], [2.24, 4.3, 35.09], [5.0, 4.3, 34.57], [1.13, 5.08, 33.69], [0.95, 3.26, 32.82], [0.03, 5.85, 32.3], [3.89, 5.08, 31.42], [2.23, 4.33, 30.55], [4.97, 4.32, 29.97], [1.13, 5.07, 29.1], [1.03, 3.27, 28.32], [0.02, 5.82, 27.6], [3.84, 5.03, 26.8], [1.99, 4.28, 25.89], [1.51, 6.76, 43.8], [2.91, 7.71, 42.87], [2.86, 5.8, 42.02], [1.89, 0.65, 41.39], [0.22, 7.67, 40.53], [4.07, 6.9, 39.66], [1.32, 6.89, 39.12], [2.97, 7.67, 38.24], [2.78, 5.85, 37.37], [1.86, 0.67, 36.84], [0.22, 7.67, 35.97], [4.08, 6.89, 35.09], [1.32, 6.89, 34.57], [2.97, 7.67, 33.69], [2.78, 5.85, 32.82], [1.86, 0.67, 32.3], [0.22, 7.67, 31.42], [4.06, 6.88, 30.57], [1.29, 6.89, 29.97], [2.98, 7.66, 29.16], [2.77, 5.86, 28.2], [1.97, 0.68, 27.72], [0.27, 7.7, 26.94], [4.07, 7.04, 25.84]], "largest_force_eV_per_A": 0.056}, "notes_on_the_results": {"warnings": ["LaGaO₃'s bare levels, and so the dipole, are those of its partly filled plane, and may be far from a real surface's. So may the line-up, where the crystals hardly bond."]}, "run_times": ["structure search with the learned potential PET-MAD and D3 (142 atoms): 340 s on 16 vCPUs (AMD EPYC).", "r²SCAN+rVV10 potentials and edges of a bulk crystal in our DFT code, 2 runs (6 to 20 atoms): 3 to 6 s each on 16 vCPUs (AMD EPYC).", "HSE06 band edges of a bulk crystal in our DFT code (20 atoms): 12 s on 60 vCPUs (AMD EPYC).", "HSE06 band edges of a bulk crystal in our DFT code (6 atoms): 5 s on 16 vCPUs (Intel Xeon).", "r²SCAN+rVV10 relaxation of a slab in our DFT code, 5 runs (70 to 142 atoms): 23 to 443 s each on 16 vCPUs (AMD EPYC).", "r²SCAN+rVV10 single point of a slab in our DFT code, 5 runs (70 to 142 atoms): 24 to 209 s each on 16 vCPUs (AMD EPYC)."]}